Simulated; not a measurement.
{"formula": "La4RuCu3", "space_group": "P4/mmm", "property": "orbital make-up of the electronic states", "method": {"name": "r²SCAN, with Löwdin's projections of the states", "program": "our DFT code", "known_error": "In our tests on 61 crystals, our DFT code and VASP agreed within 0.05 eV on a centre and 1 point on a share nine times in ten, but another choice of orbitals often changes a share by 10 to 60% of itself, and typically moves a centre by 0.1 eV, or by 0.3 for an early metal's d and 0.7 for a metal's p."}, "notes": ["Our DFT code projects the states on free atoms' orbitals, made orthogonal by Löwdin's method, and our own script averages over energy, so counts and shares are approximate.", "A shell's centre is the mean energy of the middle 80% of its filled states, over all its element's atoms, and its marks are the means around their 10% and 90% points. Its count includes its share of the bonds, so a formally empty shell has one too.", "Energies are from the Fermi level, and states are counted down to −12 eV, or −17 for La 5d. A shell may have gaps between its marks, so its centre is a mean and needn't be a level. Weight in a distant band can pull a mark far out, and the centre too.", "Densities of states are of both spins, and are converged to about 5%, except beside narrow peaks and in dips. Those at the Fermi level are averaged over about 0.1 eV, so beside a steep edge they take in its tail.", "The rest of the states lies in shells that aren't named, such as most elements' outer s, or in no orbital, as between the atoms. Most metals' empty p shells aren't projected on, so their neighbours' counts and shares take in part of that weight.", "The d shell of La is wide enough to take in part of the neighbours' states, so its weight in the filled states and at the Fermi level can be too high.", "The f shell of La is empty in the free atom, so its count is mixed in from other states, and its weight in the filled states and at the Fermi level depends much on the projection."], "values": {"filled_shells": {"La 5d": {"electrons_per_atom": 2.3, "centre_eV": -2.02, "lower_mark_eV": -3.8, "upper_mark_eV": -0.3}, "La 4f": {"electrons_per_atom": 0.2, "centre_eV": -1.55, "lower_mark_eV": -3.2, "upper_mark_eV": -0.2}, "Ru 4d": {"electrons_per_atom": 7.4, "centre_eV": -1.8, "lower_mark_eV": -2.8, "upper_mark_eV": -1.0}, "Cu 3d": {"electrons_per_atom": 9.7, "centre_eV": -3.05, "lower_mark_eV": -3.4, "upper_mark_eV": -2.6}}, "states_at_the_fermi_level_per_eV_per_atom": 0.76, "mean_states_per_eV_per_atom_in_ranges_from_the_fermi_level": {"−1.5 to 0 eV": 0.62, "−0.3 to 0 eV": 0.84, "0 to 0.3 eV": 0.82, "0 to 1.5 eV": 0.95}, "shares_at_the_fermi_level_percent": {"La 5d": 55, "Ru 4d": 12, "La 4f": 7, "Cu 3d": 6, "the rest": 21}, "states_at_the_fermi_level_per_eV_per_atom_of_its_element": {"La 5d": 0.83, "La 4f": 0.11, "Ru 4d": 0.7, "Cu 3d": 0.12}}, "structure": {"cell": {"a": 3.59, "c": 14.79}, "sites": [["La", "2g", 0, 0, 0.1179], ["La", "2g", 0, 0, 0.3727], ["Ru", "1c", 0.5, 0.5, 0], ["Cu", "1d", 0.5, 0.5, 0.5], ["Cu", "2h", 0.5, 0.5, 0.2524]], "relaxed_in": "r²SCAN", "starting_structure": "a guess, made by putting other elements into a known structure and scaling its cell"}, "ground_state": {"method": "r²SCAN", "program": "our DFT code", "energy_above_hull_meV_per_atom": 113, "magnetic_order": "none"}, "notes_on_the_results": {"notes": ["Within 1.5 eV of the Fermi level the density of states, per eV and atom and averaged over about 0.1 eV, is highest (1.40) at the upper end of that range. Within 1.5 eV of the Fermi level it is lowest (0.35) at −1.00 eV."]}, "run_times": {"this_property": ["Our DFT code, r²SCAN single point with density of states (8 atoms, 300 k-points, 1,620-point k-mesh for the density of states): 11 s on 16 vCPUs (AMD EPYC)."]}}